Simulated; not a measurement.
{"formula": "VNiRh2", "space_group": "R-3m", "property": "a calculation that gave no result", "of": {"calculation": "the spins' linear response", "settings": {"transition": "Curie", "functional": "r2SCAN"}}, "method": {"name": "the spins' linear response, for the crystal as relaxed in r²SCAN", "program": "dft"}, "caution": "The crystal's structure or ground state is in some doubt; see the notes after the results.", "structure": {"cell": {"a": 5.304, "c": 18.864}, "sites": [["V", "3a", 0, 0, 0], ["V", "6c", 0, 0, 0.2176], ["Ni", "9e", 0.5, 0, 0], ["Rh", "18h", 0.1657, 0.8343, 0.5586]], "relaxed_in": "r²SCAN", "starting_structure": "a guess, made by putting other elements into another crystal's structure, and relaxing or resizing it with learned potentials"}, "ground_state": {"method": "r²SCAN", "program": "dft", "energy_above_hull_meV_per_atom": 20, "magnetic_order": "ferrimagnetic", "kind_of_order_is_decided_in_this_method": false}, "notes_on_the_results": {"notes": ["The calculation in r²SCAN gave no ordering temperature. In this calculation the order doesn't hold, since some of its spins turn over or die, so there are no values.", "The remaining notes are on the crystal's structure and ground state.", "The magnetic order is undecided, since the lowest states are too close to rank with confidence. DFT often gives a metal weak moments that the real one lacks, so this one's may not be real."]}, "run_times": {"this_calculation": ["r²SCAN single point (12 atoms, 108 k-points, spin-polarised, light settings): 18 s on 4 vCPUs (Intel Xeon)."]}}